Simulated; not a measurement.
{"formula": "Ba2GeTe5", "space_group": "Pnma", "property": "band gap", "method": {"name": "HSE06, without phonons or spin–orbit coupling, but for the values that name the coupling", "program": "dft", "known_error": "In our tests on 27 semiconductors to which it gave under 1 eV, HSE06 missed the measured gap by 0.2 eV on average."}, "notes": ["HSE06's band edges were sought on its k-mesh, at points where the ground state's bands lie at or near their edges, and where its own levels pointed to a narrower gap. So a place that symmetry doesn't fix is usually taken from those bands, and is only rough.", "The change that spin–orbit coupling makes to the gap is from HSE06 made self-consistent with it.", "Coordinates of k are in the reciprocal axes of the conventional cell."], "caution": "Some of these results are doubtful; see the notes after them.", "values": {"band_gap_eV": 0.22, "gap_type": "indirect", "valence_top_at": "Γ", "conduction_bottom_at": "near k = (0.38, 0, 0.43)", "least_direct_gap_eV": 0.38, "least_direct_gap_at": "Γ", "band_gap_with_spin_orbit_eV": 0.22, "least_direct_gap_with_spin_orbit_eV": 0.35}, "structure": {"cell": {"a": 6.809, "b": 23.902, "c": 6.974}, "sites": [["Ba", "8d", 0.007, 0.101, 0.0128], ["Ge", "4c", 0.3991, 0.25, 0.0966], ["Te", "4c", 0.0085, 0.25, 0.0393], ["Te", "8d", 0.0086, 0.1519, 0.5189], ["Te", "8d", 0.1449, 0.0037, 0.6429]], "relaxed_in": "r²SCAN+rVV10", "starting_structure": "a guess, made by putting other elements into another crystal's structure, and relaxing or resizing it with learned potentials"}, "ground_state": {"method": "r²SCAN+rVV10", "program": "dft", "energy_above_hull_meV_per_atom": 0, "band_gap_eV": 0.0, "band_gap_with_spin_orbit_eV": 0.0, "magnetic_order": "none"}, "notes_on_the_results": {"notes": ["In so narrow a gap the coupling may have inverted the bands, which this calculation doesn't check.", "The remaining notes are on the crystal's structure and ground state.", "The ground state's bands, in r²SCAN+rVV10, touch or overlap only slightly, and that functional can close a real gap."]}, "run_times": {"this_property": ["HSE06 single point with band energies, 3 runs (32 atoms, 9 k-points): from 51 s (bands at 9 k-points) to 58 s (bands at 7 k-points) on 32 vCPUs (AMD EPYC), summing to 2.7 min.", "HSE06+SOC single point with band energies, 3 runs (32 atoms, 9 k-points): from 20 min (bands at 1 k-point) to 42 min (bands at 7 k-points) on 8 vCPUs (Intel Xeon), summing to 1.7 h.", "Together these used 15 vCPU-hours."]}}